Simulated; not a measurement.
{"material": "P-4m2 AlInP₂(001) [zincblende (100)] on P4₂/nmc ZrO₂(001)", "family": "junctions of semiconductors and insulators", "design": {"substrate": "ZrO2 P4_2/nmc", "film": "AlInP2", "fit": 1}, "method": "One abrupt interface between two stoichiometric slabs in vacuum, at 0 K, with the film strained to the substrate. Indices are on the axes of each space group's standard setting. Each crystal was relaxed beforehand in r²SCAN+rVV10 in VASP. The learned potential PET-MAD ranked its faces and endings, and with D3 chose the arrangement, and but for magnetic metals and some other magnets set the film's thinning and inner displacements and each slab's far face, which DFT holds as they are. r²SCAN+rVV10 in our DFT code (PAW, 480 eV, dipole correction) relaxed up to 6 Å on each side of the interface, and the same atoms of each slab alone, for up to three pairs of endings. The values are those of the pair with the highest work of separation less the cost of its two cuts, which is the potential's less what the bare slabs gain in DFT. Band edges are those of the unstrained bulk crystals in HSE06, plus any spin–orbit shift from r²SCAN in VASP, lined up by the atoms' potentials in each slab's middle, and followed to the interface along any field there.", "check_against_measurements": {"summary": "The valence offsets were compared with published measurements on 103 pairs, whatever face was measured, and the conduction offsets on 40, many of them derived from measured gaps. They were 0.91 and 0.93 eV off (root mean square). Half of the valence offsets were within 0.38 eV, but 19 missed by over 1 eV, and the worst by 3.9 eV. Sorted afterwards, those with a face that is said to be made neutral by a partly filled plane, or with a warning of a field, did no better than predicting no change, and those with a gap of over 6 eV were about 1.2 eV off. The work and the dipole are unchecked. About a fifth of the library was added after this comparison: most of its magnets, ordered alloys and semimetals, every crystal of over 24 atoms, and those with Pr, Nd or a noble gas.", "properties": {"valence offset": {"bar": "missed, with a mean error in a change of 0.92 eV, against a bar of 0.35 and 1.76 for predicting no change", "least_change_taken_as_resolved": "0.95 eV"}, "conduction offset": {"bar": "missed, with a mean error in a change of 0.70 eV, against a bar of 0.35 and 1.42 for predicting no change", "least_change_taken_as_resolved": "0.95 eV"}}}, "warnings": ["Under this face, AlInP₂'s ordered cell has planes with unlike shares of In and Al, where a random alloy's are alike. So its bare levels and the values belong to this ordering and ending, and needn't be the alloy's.", "AlInP₂ is a small ordered cell, which stands for a crystal whose mixed atoms are usually disordered. Its gap and band edges may differ from a random one's by a few tenths of an eV.", "Nothing tests how far the two crystals would react in time, or whether this interface could be grown. Other faces, endings or oxygen contents can give very different values."], "caution": "Some of these results are doubtful; see the notes after them.", "substrate": {"formula": "ZrO2", "space_group": "P4_2/nmc", "lattice_lengths_A": [3.596, 3.596, 5.201], "face": "(001)", "cells_in_the_ending": 1, "outer_planes_before_relaxing": "O, Zr at 1.0 Å, O at 2.1 Å, O at 2.6 Å", "on_the_relaxed_bare_face": "each element's outermost atom lies at a depth of 0.0 Å for O and 0.9 Å for Zr", "hse06_gap_eV": 5.69, "r2scan_rvv10_gap_without_spin_orbit_coupling_eV": 4.58, "spin_orbit_coupling_included": true, "bare_ionisation_energy_eV": 8.9, "bare_electron_affinity_eV": 3.2}, "film": {"formula": "AlInP2", "space_group": "P-4m2", "lattice_lengths_A": [4.0, 4.0, 5.688], "face": "(001)", "cells_in_the_ending": 2, "outer_planes_before_relaxing": "In, P₂ at 1.5 Å, Al₂ at 2.8 Å", "on_the_relaxed_bare_face": "each element's outermost atom lies at a depth of 0.0 Å for In, 0.3 Å for P and 1.7 Å for Al", "note": "The lattice lengths are the unstrained crystal's, and the bare levels the strained film's.", "hse06_gap_eV": 2.19, "r2scan_rvv10_gap_without_spin_orbit_coupling_eV": 1.84, "spin_orbit_coupling_included": true, "bare_ionisation_energy_eV": 5.29, "bare_electron_affinity_eV": 3.1}, "fit": "4 cells of AlInP₂(001) on 5 of ZrO₂(001), with [010] along [120], in 64.7 Å² and 169 atoms; the film is strained by +0.5% and +0.5% in the plane and −0.6% along its normal", "values": {"valence_offset_eV": 3.7, "conduction_offset_eV": 0.19, "work_of_separation_J_per_m2": 0.47, "shortest_distance_across_A": 2.24, "interface_dipole_eV": 0.09, "alignment": "staggered (type II), with the lower conduction edge in ZrO₂ and the higher valence edge in AlInP₂"}, "standard_errors": {}, "definitions": {"valence_offset_eV": "The film's valence edge less the substrate's.", "conduction_offset_eV": "The film's conduction edge less the substrate's.", "work_of_separation_J_per_m2": "The energy to part the interface into two relaxed slabs, with the film still strained.", "shortest_distance_across_A": "The shortest distance between an atom of the substrate and one of the film.", "interface_dipole_eV": "How far joining raises the film's levels against the substrate's, from where a common vacuum level puts them."}, "search": ["the learned potential PET-MAD, with D3's dispersion, relaxed 32 placings, and has a work of separation of 0.59 J/m² for this one", "ZrO₂ ends, before relaxing and in one cell of its face, in O, Zr at 1.0 Å, O at 2.1 Å, O at 2.6 Å", "AlInP₂(001) is made neutral by a partly filled outer plane, and ends, before relaxing and in 2 cells of its face, in In, P₂ at 1.5 Å, Al₂ at 2.8 Å", "AlInP₂'s indices are on its ordered cell's axes, and its (001) is the (100) face of its parent zincblende"], "other_endings": [], "bonding": "shortest distance across 2.24 Å (In–O, the film's atom first); contacts within 1.17 times their covalent radii and 0.7 Å of both atoms' shortest: In–O 3.1 per nm² at 2.24–2.26 Å, P–Zr 3.1 per nm² at 3.03–3.12 Å", "structure": {"cell_A": [[3.596, 7.192, 0.0], [-7.192, 3.596, 0.0], [0.0, 0.0, 53.76]], "symbols": "O Zr O O Zr O O Zr O O Zr O O Zr O O Zr O O Zr O O Zr O O Zr O O Zr O O Zr O O Zr O O Zr O O Zr O O Zr O O Zr O O Zr O O Zr O O Zr O O Zr O O Zr O O Zr O O Zr O O Zr O O Zr O O Zr O O Zr O O Zr O O Zr O O Zr O O Zr O O Zr O O Zr O O Zr O O Zr O In P P Al Al P P In In P P Al Al P P In In P P Al Al P P In In P P Al Al P P In In P P Al Al P P In In P P Al Al P P In In P P Al Al P P In In P P Al Al P P In", "substrate_atoms": 105, "positions_from_the_learned_potential_A": [[-1.82, 3.6, 6.77], [-1.81, 5.4, 7.72], [-3.61, 5.4, 8.66], [-1.81, 3.6, 9.39], [-3.61, 3.6, 10.36], [-3.6, 5.4, 11.36], [-1.8, 3.6, 11.97], [-1.8, 5.39, 12.98], [-3.6, 5.39, 14.02], [-1.8, 3.6, 14.54], [-3.6, 3.6, 15.58], [-3.6, 5.39, 16.62], [-1.8, 3.6, 17.14], [-1.8, 5.39, 18.18], [-3.6, 5.41, 19.23], [-1.79, 3.62, 19.79], [-3.59, 3.61, 20.77], [-3.51, 5.38, 21.8], [-1.88, 3.52, 22.51], [-1.79, 5.37, 23.28], [-3.35, 5.46, 24.46], [-1.82, 7.2, 6.77], [-1.81, 9.0, 7.72], [-3.61, 9.0, 8.66], [-1.81, 7.2, 9.39], [-3.61, 7.19, 10.36], [-3.6, 8.99, 11.36], [-1.8, 7.19, 11.97], [-1.8, 8.99, 12.98], [-3.6, 8.99, 14.02], [-1.8, 7.19, 14.54], [-3.6, 7.19, 15.58], [-3.6, 8.99, 16.62], [-1.8, 7.19, 17.14], [-1.8, 8.99, 18.18], [-3.6, 8.98, 19.22], [-1.81, 7.19, 19.78], [-3.59, 7.18, 20.79], [-3.72, 9.01, 21.8], [-1.81, 7.19, 22.41], [-1.75, 9.03, 23.27], [-3.58, 9.21, 24.37], [-5.41, 3.6, 6.77], [-5.41, 5.4, 7.72], [-0.02, 1.81, 8.66], [-5.41, 3.6, 9.39], [3.58, 7.19, 10.36], [-0.01, 1.8, 11.36], [-5.4, 3.6, 11.97], [-5.39, 5.39, 12.98], [0.0, 1.8, 14.02], [-5.39, 3.6, 14.54], [0.0, 0.0, 15.58], [0.0, 1.8, 16.62], [-5.39, 3.6, 17.14], [-5.39, 5.39, 18.18], [0.0, 1.8, 19.22], [-5.4, 3.6, 19.8], [0.01, 0.03, 20.79], [-0.22, 1.77, 21.79], [-5.42, 3.72, 22.52], [-5.26, 5.36, 23.7], [0.05, 1.82, 24.39], [1.78, 3.6, 6.77], [1.78, 5.4, 7.72], [-0.02, 5.4, 8.66], [1.78, 3.6, 9.39], [-0.02, 3.6, 10.36], [-0.01, 5.4, 11.36], [1.8, 3.6, 11.97], [1.8, 5.39, 12.98], [0.0, 5.39, 14.02], [-5.39, 7.19, 14.54], [0.0, 3.6, 15.58], [0.0, 5.39, 16.62], [-5.39, 7.19, 17.14], [1.8, 5.39, 18.18], [0.0, 5.43, 19.21], [1.78, 3.58, 19.85], [-0.03, 3.52, 20.8], [0.05, 5.34, 21.8], [-5.34, 7.08, 22.64], [1.79, 5.36, 23.39], [-0.02, 5.11, 24.38], [1.78, 7.2, 6.77], [-1.81, 1.8, 7.72], [-3.61, 1.81, 8.66], [1.78, 7.2, 9.39], [-0.02, 7.19, 10.36], [-0.01, 8.99, 11.36], [1.8, 7.19, 11.97], [-1.8, 1.8, 12.98], [-3.6, 1.8, 14.02], [1.8, 7.19, 14.54], [0.0, 7.19, 15.58], [-3.6, 1.8, 16.62], [1.8, 7.19, 17.14], [-1.8, 1.8, 18.18], [-3.59, 1.8, 19.2], [1.8, 7.2, 19.84], [-0.01, 7.18, 20.78], [-0.18, 9.01, 21.72], [1.6, 7.22, 22.66], [-1.78, 1.81, 23.6], [-0.16, 9.01, 24.36], [0.89, 8.02, 46.99], [-1.21, 9.08, 46.69], [3.0, 6.98, 46.7], [1.79, 5.33, 45.34], [-1.81, 7.13, 45.34], [-3.61, 8.01, 44.03], [-5.39, 4.45, 44.03], [0.89, 8.03, 42.5], [-2.71, 9.83, 42.5], [-0.91, 8.93, 40.96], [2.69, 7.13, 40.96], [1.79, 5.33, 39.67], [-1.81, 7.13, 39.67], [-3.61, 8.03, 38.38], [-5.4, 4.43, 38.38], [0.89, 8.03, 36.84], [-2.71, 9.83, 36.84], [-0.91, 8.93, 35.3], [2.69, 7.13, 35.3], [1.79, 5.33, 34.01], [-1.81, 7.13, 34.01], [-3.61, 8.03, 32.73], [-5.4, 4.43, 32.73], [0.88, 8.06, 31.14], [-2.69, 9.84, 31.19], [-0.92, 9.01, 29.62], [2.75, 7.2, 29.67], [1.77, 5.36, 28.52], [-1.82, 7.13, 28.44], [-3.88, 7.61, 27.28], [-5.35, 4.56, 26.79], [-2.99, 9.67, 26.42], [-4.51, 6.22, 46.99], [0.59, 3.69, 46.69], [-2.4, 5.18, 46.7], [-3.6, 3.53, 45.34], [-0.01, 1.74, 45.34], [-1.81, 2.62, 44.03], [0.0, 6.24, 44.03], [-4.5, 6.23, 42.5], [-0.91, 4.43, 42.5], [0.89, 3.53, 40.96], [-2.71, 5.33, 40.96], [-3.61, 3.53, 39.67], [-0.01, 1.73, 39.67], [-1.81, 2.63, 38.38], [-0.01, 6.23, 38.38], [-4.5, 6.23, 36.84], [-0.91, 4.43, 36.84], [0.89, 3.53, 35.3], [-2.71, 5.33, 35.3], [-3.61, 3.53, 34.01], [-0.01, 1.73, 34.01], [-1.81, 2.63, 32.73], [-0.01, 6.23, 32.73], [-4.5, 6.21, 31.14], [-0.93, 4.42, 31.19], [0.83, 3.49, 29.66], [-2.71, 5.25, 29.61], [-3.59, 3.53, 28.15], [0.0, 1.75, 28.2], [-1.84, 2.5, 26.8], [0.23, 6.68, 27.25], [-0.63, 4.59, 26.43]], "relaxed_positions_A": [[-1.82, 3.6, 6.77], [-1.81, 5.4, 7.72], [-3.61, 5.4, 8.66], [-1.81, 3.6, 9.39], [-3.61, 3.6, 10.36], [-3.6, 5.4, 11.36], [-1.8, 3.6, 11.97], [-1.8, 5.39, 12.98], [-3.6, 5.39, 14.02], [-1.8, 3.6, 14.54], [-3.6, 3.6, 15.58], [-3.6, 5.39, 16.62], [-1.8, 3.6, 17.14], [-1.8, 5.39, 18.18], [-3.6, 5.39, 19.19], [-1.79, 3.59, 19.77], [-3.59, 3.61, 20.79], [-3.41, 5.38, 21.75], [-1.87, 3.49, 22.51], [-1.77, 5.36, 23.28], [-3.31, 5.41, 24.45], [-1.82, 7.2, 6.77], [-1.81, 9.0, 7.72], [-3.61, 9.0, 8.66], [-1.81, 7.2, 9.39], [-3.61, 7.19, 10.36], [-3.6, 8.99, 11.36], [-1.8, 7.19, 11.97], [-1.8, 8.99, 12.98], [-3.6, 8.99, 14.02], [-1.8, 7.19, 14.54], [-3.6, 7.19, 15.58], [-3.6, 8.99, 16.62], [-1.8, 7.19, 17.14], [-1.8, 8.99, 18.18], [-3.6, 8.96, 19.19], [-1.8, 7.18, 19.77], [-3.59, 7.18, 20.8], [-3.7, 9.03, 21.77], [-1.79, 7.2, 22.42], [-1.79, 9.05, 23.28], [-3.6, 9.28, 24.34], [-5.41, 3.6, 6.77], [-5.41, 5.4, 7.72], [-0.02, 1.81, 8.66], [-5.41, 3.6, 9.39], [3.58, 7.19, 10.36], [-0.01, 1.8, 11.36], [-5.4, 3.6, 11.97], [-5.39, 5.39, 12.98], [0.0, 1.8, 14.02], [-5.39, 3.6, 14.54], [0.0, 0.0, 15.58], [0.0, 1.8, 16.62], [-5.39, 3.6, 17.14], [-5.39, 5.39, 18.18], [0.0, 1.79, 19.2], [-5.4, 3.6, 19.78], [0.01, 0.05, 20.79], [-0.17, 1.77, 21.76], [-5.38, 3.76, 22.53], [-5.26, 5.36, 23.79], [0.03, 1.81, 24.38], [1.78, 3.6, 6.77], [1.78, 5.4, 7.72], [-0.02, 5.4, 8.66], [1.78, 3.6, 9.39], [-0.02, 3.6, 10.36], [-0.01, 5.4, 11.36], [1.8, 3.6, 11.97], [1.8, 5.39, 12.98], [0.0, 5.39, 14.02], [-5.39, 7.19, 14.54], [0.0, 3.6, 15.58], [0.0, 5.39, 16.62], [-5.39, 7.19, 17.14], [1.8, 5.39, 18.18], [0.0, 5.41, 19.19], [1.79, 3.56, 19.84], [-0.03, 3.51, 20.8], [0.07, 5.33, 21.77], [-5.27, 7.06, 22.65], [1.79, 5.37, 23.38], [0.01, 5.06, 24.35], [1.78, 7.2, 6.77], [-1.81, 1.8, 7.72], [-3.61, 1.81, 8.66], [1.78, 7.2, 9.39], [-0.02, 7.19, 10.36], [-0.01, 8.99, 11.36], [1.8, 7.19, 11.97], [-1.8, 1.8, 12.98], [-3.6, 1.8, 14.02], [1.8, 7.19, 14.54], [0.0, 7.19, 15.58], [-3.6, 1.8, 16.62], [1.8, 7.19, 17.14], [-1.8, 1.8, 18.18], [-3.59, 1.78, 19.18], [1.8, 7.19, 19.82], [-0.01, 7.19, 20.8], [-0.21, 9.02, 21.71], [1.58, 7.25, 22.66], [-1.83, 1.82, 23.67], [-0.21, 9.03, 24.37], [0.87, 8.04, 46.93], [-1.22, 9.1, 46.63], [2.98, 7.0, 46.63], [1.78, 5.35, 45.28], [-1.82, 7.15, 45.28], [-3.62, 8.03, 43.97], [-5.41, 4.46, 43.97], [0.88, 8.04, 42.44], [-2.72, 9.84, 42.44], [-0.92, 8.94, 40.9], [2.68, 7.15, 40.9], [1.78, 5.35, 39.61], [-1.82, 7.15, 39.61], [-3.62, 8.04, 38.32], [-5.42, 4.45, 38.32], [0.88, 8.04, 36.78], [-2.72, 9.84, 36.78], [-0.92, 8.94, 35.24], [2.68, 7.15, 35.24], [1.78, 5.35, 33.95], [-1.82, 7.15, 33.95], [-3.62, 8.04, 32.67], [-5.42, 4.45, 32.67], [0.86, 8.07, 31.1], [-2.71, 9.86, 31.14], [-0.94, 9.02, 29.56], [2.73, 7.21, 29.6], [1.77, 5.36, 28.45], [-1.83, 7.14, 28.38], [-3.88, 7.62, 27.16], [-5.33, 4.61, 26.73], [-2.98, 9.72, 26.45], [-4.52, 6.24, 46.93], [0.57, 3.71, 46.63], [-2.41, 5.2, 46.63], [-3.61, 3.55, 45.28], [-0.02, 1.75, 45.28], [-1.82, 2.64, 43.97], [-0.01, 6.26, 43.97], [-4.52, 6.25, 42.44], [-0.92, 4.45, 42.44], [0.88, 3.55, 40.9], [-2.72, 5.35, 40.9], [-3.62, 3.55, 39.61], [-0.02, 1.75, 39.61], [-1.82, 2.65, 38.32], [-0.02, 6.25, 38.32], [-4.52, 6.25, 36.78], [-0.92, 4.45, 36.78], [0.88, 3.55, 35.24], [-2.72, 5.35, 35.24], [-3.62, 3.55, 33.95], [-0.02, 1.75, 33.95], [-1.82, 2.65, 32.67], [-0.02, 6.25, 32.67], [-4.51, 6.22, 31.1], [-0.94, 4.43, 31.14], [0.83, 3.5, 29.6], [-2.71, 5.27, 29.56], [-3.6, 3.54, 28.12], [-0.01, 1.76, 28.16], [-1.87, 2.48, 26.73], [0.21, 6.69, 27.16], [-0.67, 4.58, 26.45]], "largest_force_eV_per_A": 0.025}, "notes_on_the_results": {"warnings": ["AlInP₂'s bare levels, and so the dipole, are those of its partly filled plane, and may be far from a real surface's. So may the line-up, where the crystals hardly bond."]}, "run_times": ["structure search with the learned potential PET-MAD and D3 (169 atoms): 530 s on 16 vCPUs (AMD EPYC).", "r²SCAN+rVV10 potentials and edges of a bulk crystal in our DFT code, 2 runs (4 to 6 atoms): 4 to 5 s each on 16 vCPUs (AMD EPYC).", "HSE06 band edges of a bulk crystal in our DFT code, 2 runs (4 to 6 atoms): 6 to 7 s each on 16 vCPUs (AMD EPYC).", "r²SCAN+rVV10 relaxation of a slab in our DFT code, 3 runs (64 to 169 atoms): 33 to 283 s each on 16 vCPUs (AMD EPYC, Intel Xeon).", "r²SCAN+rVV10 single point of a slab in our DFT code, 3 runs (64 to 169 atoms): 36 to 367 s each on 16 vCPUs (AMD EPYC, Intel Xeon)."]}